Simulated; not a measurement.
{"formula": "Ir2SnGe", "space_group": "P2_1/c", "property": "Bader charges", "method": {"name": "r²SCAN, with Bader's analysis of the density", "program": "our DFT code", "known_error": "In our tests on over 100 crystals, our DFT code's and VASP's mean charges of an element differed by 0.01 e in the median, and by about 0.3 e at most, in perchlorates, where our DFT code's match a calculation with all the electrons."}, "notes": ["Sites are numbered by element in the order of the structure's list, and are given only where an element's atoms differ by 0.05 e or more.", "A Bader charge is not an oxidation state: in a salt it's usually smaller, and in an alloy it also counts how the atoms share the space.", "Our own script averages the atoms' charges, and gives any maximum of the density on a bond between two like atoms of a non-metal or metalloid to those atoms.", "Electrons between the atoms, as in an electride, count as an atom's unless the density has a maximum there.", "The values leave out spin–orbit coupling."], "caution": "The crystal's structure or ground state is in some doubt; see the notes after the results.", "structure": {"cell": {"a": 7.376, "b": 6.571, "c": 5.679, "beta": 90.1}, "sites": [["Ir", "4e", 0.0969, 0.2158, 0.006], ["Ir", "4e", 0.3362, 0.7238, 0.4927], ["Sn", "4e", 0.3801, 0.098, 0.2841], ["Ge", "4e", 0.1199, 0.5572, 0.2025]], "relaxed_in": "r²SCAN", "starting_structure": "a guess, made by putting other elements into another crystal's structure, and relaxing or resizing it with learned potentials"}, "values": {"mean_charges_e": {"Ir": -0.76, "Sn": 0.91, "Ge": 0.61}, "charges_of_unlike_sites_e": {"Ir1": -0.72, "Ir2": -0.8}, "mean_basin_volumes_Å3": {"Ir": 19.7, "Sn": 16.8, "Ge": 12.6}}, "ground_state": {"method": "r²SCAN", "program": "our DFT code", "energy_above_hull_meV_per_atom": 0, "magnetic_order": "none"}, "notes_on_the_results": {"notes": ["The remaining notes are on the crystal's structure and ground state.", "Learned potentials relaxed some other structures of this formula and put them higher, and DFT didn't calculate them, so one may still be lower."]}, "run_times": {"this_property": ["Our DFT code, r²SCAN single point with Bader charges (16 atoms, 336 k-points): 55 s on 16 vCPUs (Intel Xeon)."]}}